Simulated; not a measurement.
{"formula": "BiCu3Se4", "space_group": "Pmn2_1", "property": "plasma frequency and Fermi velocity", "method": {"name": "r²SCAN", "program": "The DFT code and BoltzTraP2 26.3.1", "known_error": "In our tests on 28 metals, its plasma frequencies missed the measured ones by 13% in the median and were mostly too high, most of all in the magnets Fe and FeSn, at 1.7 and 2.6 times the measured."}, "notes": ["BoltzTraP2 interpolated the bands from 678 irreducible k-points. The sums over the Fermi surface are at 300 K, without spin–orbit coupling. The plasma frequency is Drude's, unscreened. All electrons are taken to have one mean free path λ, which isn't calculated. Correlations that make electrons heavier are left out."], "values": {"plasma_frequency_eV": 2.18, "rms_fermi_velocity_1e5_m_per_s": 2.36, "resistivity_times_mean_free_path_1e-16_ohm_m2": 26.4, "lowest_plasma_frequency_eV": 1.91, "highest_plasma_frequency_eV": 2.5, "resistivity_times_mean_free_path_along_best_axis_1e-16_ohm_m2": 20.8, "resistivity_times_mean_free_path_along_worst_axis_1e-16_ohm_m2": 34.0}, "structure": {"cell": {"a": 8.025, "b": 6.895, "c": 6.744}, "sites": [["Bi", "2a", 0, 0.1674, 0], ["Cu", "2a", 0, 0.8248, 0.4987], ["Cu", "4b", 0.2493, 0.3325, 0.4941], ["Se", "2a", 0, 0.1591, 0.4188], ["Se", "2a", 0, 0.7942, 0.8508], ["Se", "4b", 0.2225, 0.6481, 0.3466]], "relaxed_in": "r²SCAN", "starting_structure": "a guess, made by putting other elements into another crystal's structure, and relaxing or resizing it with learned potentials"}, "ground_state": {"method": "r²SCAN", "program": "dft", "energy_above_hull_meV_per_atom": 47, "magnetic_order": "none"}, "notes_on_the_results": {"notes": ["The plasma frequency is 2.50 eV along c, 2.07 along a and 1.91 along b, with a root mean square of 2.18. On their own k-mesh, these sums have 0.76 states per eV and atom at the Fermi level.", "The resistivity times λ is 20.8 × 10⁻¹⁶ Ω m² along c, 27.7 along a and 34.0 along b, with a harmonic mean of 26.4.", "The remaining notes are on the crystal's structure and ground state.", "Another structure of this formula, one built by analogy with a form of Cu₃SbSe₄, in space group I-42m, lies 9 meV per atom below the crystal."]}, "run_times": {"this_property": ["r²SCAN single point with band energies, 7 runs (16 atoms, 120 k-points): from 32 s (bands at 45 k-points) to 2.4 min (bands at 678 k-points) on 16 vCPUs (AMD EPYC), summing to 9.3 min.", "BoltzTraP2, band interpolation and Boltzmann transport, 4 runs (16 atoms): from 2 s (6 bands, 45 irreducible k-points) to 5 s (7 bands, 678 irreducible k-points) on 4 vCPUs, summing to 12 s.", "Together these used 2.5 vCPU-hours."]}}